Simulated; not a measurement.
{"property": "segregation of a dopant, solute or vacancy to a planar fault", "host": "GaN", "host_structure": "wurtzite", "fault": "I1 stacking fault on (0 0 0 1)", "guest": "Sc on a site of Ga, neutral", "series": ["Guests on sites of Ga at the I1 stacking fault on (0 0 0 1) in wurtzite GaN"], "definition": "A segregation energy is that of the cell with the guest at a site, less that with it at the reference, 11.3 Å from the fault's middle. A negative one means that the fault binds the guest. The record is for this charge alone, which needn't be the stable one.", "method": "r²SCAN, with plane waves and PAW, in a fixed periodic cell of 216 sites, in which the faults lie 23 Å apart and the guest 11.0 Å from its images. The learned potential PET-MAD, which knows no charge, relaxed 24 starts, with the guest or its neighbours pushed off each site. r²SCAN relaxed every atom, from each ideal site, shaken and without symmetry. The plane waves faded out smoothly about a cutoff of 510 eV, with Gaussian smearing of 0.01 eV, and energies are taken to zero width. The k-mesh was 2×2×1, shifted off Γ. The DFT code's search for lower electronic states ran on each final structure, and included magnetic ones. HSE06 and PBEsol repeated the main sites as single points on r²SCAN's structures, at 480 and 480 eV. The structures were scaled by 1.000 for PBEsol, which brings the pure host to that functional's own volume. There is no spin–orbit coupling, and no vibration or temperature. Neighbours are listed out to 2.37 Å, or to 1.22 times the nearest one's distance if that is more.", "known_errors": "No segregation energy has been checked against a measurement. Wider or longer cells moved ten guests' energies by 0.003 eV (3%) on average, and at most by 0.019. A search with about three times the starts, and harder shakes, changed one of 32 cases drawn at random by over 0.01 eV: an interstitial H, by 0.08. None of those guests had a lone pair.", "segregation_energy_on_the_site_nearest_the_fault's_middle_eV": {"r2SCAN": 0.01, "HSE06": 0.009, "PBEsol": 0.014}, "agreement": "A method is within 0.01 of zero, so the sign is unsure. They span 0.005, or 45% of their mean size.", "lowest_site_near_the_fault": {"height_ang": 4.21, "segregation_energy_eV": {"r2SCAN": 0.003, "HSE06": 0.003, "PBEsol": 0.003}}, "sites": [{"height_ang": -0.98, "segregation_energy_eV": {"r2SCAN": 0.01, "HSE06": 0.009, "PBEsol": 0.014}, "r2SCAN": {"without_the_guest": {"stacking": "cubic", "neighbours_ang": "3 N at 1.946, 1 N at 1.955", "bader_charge_e": 1.66}, "neighbours_ang": "3 N at 2.054, 1 N at 2.077", "move_off_the_site_ang": 0.04, "bader_charge_e": 1.9, "gap_on_a_mesh_that_misses_the_band_edges_eV": 3.11}}, {"height_ang": 1.62, "segregation_energy_eV": {"r2SCAN": 0.094, "HSE06": 0.089, "PBEsol": 0.085}, "r2SCAN": {"without_the_guest": {"stacking": "hexagonal", "neighbours_ang": "3 N at 1.947, 1 N at 1.953", "bader_charge_e": 1.66}, "neighbours_ang": "3 N at 2.054, 1 N at 2.059", "move_off_the_site_ang": 0.0, "bader_charge_e": 1.89, "gap_on_a_mesh_that_misses_the_band_edges_eV": 3.1}}, {"height_ang": -3.57, "segregation_energy_eV": {"r2SCAN": 0.007}, "r2SCAN": {"without_the_guest": {"stacking": "hexagonal", "neighbours_ang": "3 N at 1.946, 1 N at 1.953", "bader_charge_e": 1.67}, "neighbours_ang": "3 N at 2.055, 1 N at 2.071", "move_off_the_site_ang": 0.04, "bader_charge_e": 1.9, "gap_on_a_mesh_that_misses_the_band_edges_eV": 3.11}}, {"height_ang": 4.21, "segregation_energy_eV": {"r2SCAN": 0.003, "HSE06": 0.003, "PBEsol": 0.003}, "r2SCAN": {"without_the_guest": {"stacking": "hexagonal", "neighbours_ang": "3 N at 1.946, 1 N at 1.953", "bader_charge_e": 1.67}, "neighbours_ang": "3 N at 2.055, 1 N at 2.071", "move_off_the_site_ang": 0.04, "bader_charge_e": 1.9, "gap_on_a_mesh_that_misses_the_band_edges_eV": 3.1}}, {"height_ang": 9.39, "segregation_energy_eV": {"r2SCAN": 0.0}, "r2SCAN": {"without_the_guest": {"stacking": "hexagonal", "neighbours_ang": "3 N at 1.946, 1 N at 1.953", "bader_charge_e": 1.67}, "neighbours_ang": "3 N at 2.055, 1 N at 2.071", "move_off_the_site_ang": 0.04, "bader_charge_e": 1.9, "gap_on_a_mesh_that_misses_the_band_edges_eV": 3.1}}, {"height_ang": -11.35, "role": "the reference", "stands_at_eV": 0.0, "r2SCAN": {"without_the_guest": {"stacking": "hexagonal", "neighbours_ang": "3 N at 1.946, 1 N at 1.953", "bader_charge_e": 1.67}, "neighbours_ang": "3 N at 2.055, 1 N at 2.071", "move_off_the_site_ang": 0.04, "bader_charge_e": 1.9, "gap_on_a_mesh_that_misses_the_band_edges_eV": 3.1}}], "change_in_the_fault's_energy_for_each_percent_of_those_sites_mJ_per_m2": {"about": "It's an estimate for dilute guests spread at random, with no segregation. One part sums the energies on the 4 atomic planes of Ga nearest the fault, and is uncertain by about 0.4, from the reference alone. The other is from the fault's own stress, as each per cent changes the lattice by +0.083%, taken as alike along all axes.", "r2SCAN": 2.2, "its_parts": {"from_the_sites": 2.1, "from_the_lattice": 0.2}}, "relaxation_volume_at_the_reference_from_the_cell's_pressure_r2SCAN_ang3": 5.7, "clean_fault_r2SCAN": {"energy_mJ_per_m2": 25.0, "expansion_along_the_normal_ang": 0.005, "volume_for_each_site_ang3": 11.38}, "perfect_crystal_r2SCAN": {"space_group": "P6_3mc (186)", "unstrained_cell_to_which_the_indices_refer": {"a_ang": 3.184, "b_ang": 3.184, "c_ang": 5.184, "alpha": 90.0, "beta": 90.0, "gamma": 120.0}, "bulk_modulus_at_fixed_shape_and_sites_GPa": 197, "unstrained_gap_eV": 2.37}, "structures_r2SCAN": {"about": "The atoms are those nearest the guest, in Å from it, with z along the fault's normal.", "cell_ang": [[9.551, -5.514, 0.0], [0.0, 11.029, 0.0], [-1.592, 0.919, 23.334]], "at_a_height_of_-0.98_ang": ["Sc 0.000 0.000 0.000", "N 1.692 -0.977 -0.634", "N -1.692 -0.977 -0.634", "N 0.000 1.954 -0.634", "N 0.000 0.000 2.077", "N 0.000 0.000 -3.157", "Ga 1.621 -0.936 -2.569", "Ga -1.621 -0.936 -2.569", "Ga 0.000 1.871 -2.569", "Ga 1.603 2.788 0.040", "Ga 3.216 -0.006 0.040", "Ga -1.613 -2.782 0.040", "Ga 1.614 -2.782 0.040", "Ga -3.216 -0.006 0.040", "Ga -1.603 2.788 0.040", "Ga 0.000 -1.847 2.660", "Ga 1.600 0.923 2.660", "Ga -1.600 0.924 2.660"], "at_the_reference": ["Sc 0.000 0.000 0.000", "N -1.692 -0.977 -0.636", "N 1.693 -0.977 -0.636", "N 0.000 1.954 -0.636", "N 0.000 0.000 2.071", "N 0.000 0.000 -3.159", "Ga -1.620 -0.935 -2.571", "Ga 1.621 -0.935 -2.571", "Ga 0.000 1.871 -2.571", "Ga 1.601 2.790 0.039", "Ga 3.217 -0.008 0.039", "Ga -1.616 -2.782 0.039", "Ga 1.616 -2.782 0.039", "Ga -3.217 -0.008 0.039", "Ga -1.601 2.790 0.039", "Ga -1.600 -0.924 2.654", "Ga 1.600 -0.924 2.654", "Ga 0.000 1.847 2.654"]}, "run_times": ["r²SCAN relaxation of the perfect crystal, in the DFT code (4 atoms): 12 s on 8 vCPUs (AMD EPYC).", "r²SCAN relaxation of a fault, with single points of it and of the perfect crystal, in the DFT code (18 atoms): 34 s on 16 vCPUs (AMD EPYC).", "a search of a guest's sites and forms on the learned potential PET-MAD (216 atoms): 107 s on 16 vCPUs (AMD EPYC).", "r²SCAN runs of the wide cell without a guest, in the DFT code, 2 runs (216 atoms): 47 to 105 s each on 16 vCPUs (AMD EPYC, Intel Xeon).", "r²SCAN relaxation and single point of a guest at one site, in the DFT code, 6 runs (216 atoms): 444 to 2,371 s each on 16 vCPUs (Intel Xeon).", "HSE06 single points on r²SCAN's structures, in the DFT code (216 atoms): 5,545 s on 32 vCPUs (AMD EPYC 9755).", "PBEsol search for the perfect crystal's volume, in the DFT code (4 atoms): 4 s on 8 vCPUs (AMD EPYC).", "PBEsol single points on r²SCAN's structures, in the DFT code, 4 runs (216 atoms): 145 to 512 s each on 16 vCPUs (AMD EPYC, Intel Xeon)."]}